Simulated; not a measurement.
{"material": "Aea2 Si₂CN₄(100) on P2₁/c La₂SiO₅(010)", "family": "junctions of semiconductors and insulators", "design": {"substrate": "La2SiO5", "film": "Si2CN4", "fit": 1}, "method": "One abrupt interface between two stoichiometric slabs in vacuum, at 0 K, with the film strained to the substrate. Indices are on the axes of each space group's standard setting. Each crystal was relaxed beforehand in r²SCAN+rVV10 in VASP. The learned potential PET-MAD ranked its faces and endings, and with D3 chose the arrangement, and but for magnetic metals and some other magnets set the film's thinning and inner displacements and each slab's far face, which DFT holds as they are. r²SCAN+rVV10 in our DFT code (PAW, 480 eV, dipole correction) relaxed up to 6 Å on each side of the interface, and the same atoms of each slab alone, for up to three pairs of endings. The values are those of the pair with the highest work of separation less the cost of its two cuts, which is the potential's less what the bare slabs gain in DFT. Band edges are those of the unstrained bulk crystals in HSE06, plus any spin–orbit shift from r²SCAN in VASP, lined up by the atoms' potentials in each slab's middle, and followed to the interface along any field there.", "check_against_measurements": {"summary": "The valence offsets were compared with published measurements on 103 pairs, whatever face was measured, and the conduction offsets on 40, many of them derived from measured gaps. They were 0.91 and 0.93 eV off (root mean square). Half of the valence offsets were within 0.38 eV, but 19 missed by over 1 eV, and the worst by 3.9 eV. Sorted afterwards, those with a face that is said to be made neutral by a partly filled plane, or with a warning of a field, did no better than predicting no change, and those with a gap of over 6 eV were about 1.2 eV off. The work and the dipole are unchecked. About a fifth of the library was added after this comparison: most of its magnets, ordered alloys and semimetals, every crystal of over 24 atoms, and those with Pr, Nd or a noble gas.", "properties": {"valence offset": {"bar": "missed, with a mean error in a change of 0.92 eV, against a bar of 0.35 and 1.76 for predicting no change", "least_change_taken_as_resolved": "0.95 eV"}, "conduction offset": {"bar": "missed, with a mean error in a change of 0.70 eV, against a bar of 0.35 and 1.42 for predicting no change", "least_change_taken_as_resolved": "0.95 eV"}}}, "known_limit": "Our DFT code often warns that a k-mesh, which is shifted off Γ, lacks the crystal's symmetry. For 107 bulk crystals with that warning, the HSE06 gaps were within 0.1 eV of VASP's. Its effect on the slabs is untested.", "warnings": ["Only those faces of La₂SiO₅ that have small cells were tried, so it may have one of lower energy.", "Nothing tests how far the two crystals would react in time, or whether this interface could be grown. Other faces, endings or oxygen contents can give very different values."], "caution": "Some of these results are doubtful; see the notes after them.", "substrate": {"formula": "La2SiO5", "space_group": "P2_1/c", "lattice_lengths_A": [9.279, 7.502, 7.012], "face": "(010)", "cells_in_the_ending": 1, "outer_planes_before_relaxing": "O, La₂O₂ at 0.8 Å, SiO at 1.3 Å, O at 1.6 Å", "on_the_relaxed_bare_face": "each element's outermost atom lies at a depth of 0.0 Å for O, 0.9 Å for La and 1.2 Å for Si", "hse06_gap_eV": 6.24, "r2scan_rvv10_gap_without_spin_orbit_coupling_eV": 5.07, "spin_orbit_coupling_included": true, "bare_ionisation_energy_eV": 6.88, "bare_electron_affinity_eV": 0.63}, "film": {"formula": "Si2CN4", "space_group": "Aea2", "lattice_lengths_A": [5.447, 13.937, 4.835], "face": "(100)", "cells_in_the_ending": 1, "outer_planes_before_relaxing": "SiN, CN₂ at 0.7 Å, SiN at 1.3 Å, SiN at 2.8 Å", "on_the_relaxed_bare_face": "each element's outermost atom lies at a depth of 0.0 Å for N, 0.6 Å for C and 0.7 Å for Si", "note": "The lattice lengths are the unstrained crystal's, and the bare levels the strained film's.", "hse06_gap_eV": 5.77, "r2scan_rvv10_gap_without_spin_orbit_coupling_eV": 4.9, "spin_orbit_coupling_included": false, "bare_ionisation_energy_eV": 7.63, "bare_electron_affinity_eV": 1.86}, "fit": "2 cells of Si₂CN₄(100) on 1 of La₂SiO₅(010), with [011] along [001], in 61.7 Å² and 178 atoms; the film is strained by −3.7% and −5.0% in the plane and +3.6% along its normal", "values": {"valence_offset_eV": 0.76, "conduction_offset_eV": 0.29, "work_of_separation_J_per_m2": 1.3, "shortest_distance_across_A": 1.65, "interface_dipole_eV": 1.51, "alignment": "staggered (type II), with the lower conduction edge in La₂SiO₅ and the higher valence edge in Si₂CN₄"}, "standard_errors": {}, "definitions": {"valence_offset_eV": "The film's valence edge less the substrate's.", "conduction_offset_eV": "The film's conduction edge less the substrate's.", "work_of_separation_J_per_m2": "The energy to part the interface into two relaxed slabs, with the film still strained.", "shortest_distance_across_A": "The shortest distance between an atom of the substrate and one of the film.", "interface_dipole_eV": "How far joining raises the film's levels against the substrate's, from where a common vacuum level puts them."}, "search": ["the learned potential PET-MAD, with D3's dispersion, relaxed 32 placings, and has a work of separation of 1.38 J/m² for this one", "La₂SiO₅ ends, before relaxing and in one cell of its face, in O, La₂O₂ at 0.8 Å, SiO at 1.3 Å, O at 1.6 Å", "Si₂CN₄ ends, before relaxing and in one cell of its face, in SiN, CN₂ at 0.7 Å, SiN at 1.3 Å, SiN at 2.8 Å"], "other_endings": [], "bonding": "shortest distance across 1.65 Å (Si–O, the film's atom first); contacts within 1.17 times their covalent radii and 0.7 Å of both atoms' shortest: Si–O 1.6 per nm² at 1.65 Å, N–La 4.9 per nm² at 2.52–2.72 Å", "structure": {"cell_A": [[7.012, 0.0, 0.0], [-2.962, 8.794, 0.0], [0.0, 0.0, 51.2]], "symbols": "O La O O La Si O O O O Si La O O La O O La O O La Si O O O O Si La O O La O O La O O La Si O O O O Si La O O La O O La O O La Si O O O O Si La O O La O O La O O La Si O O O O Si La O O La O N Si N C N Si N N Si N C N Si N N Si N C N Si N N Si N C N Si N N Si N C N Si N N Si N C N Si N N Si N C N Si N N Si N C N Si N N Si N C N Si N N Si N C N Si N N Si N C N Si N N Si N C N Si N N Si N C N Si N N Si N C N Si N", "substrate_atoms": 80, "positions_from_the_learned_potential_A": [[-0.28, 3.74, 6.51], [0.92, 5.48, 7.56], [-0.18, 1.08, 7.3], [1.03, 7.81, 7.31], [-1.1, 8.63, 7.35], [-0.38, 2.65, 7.66], [-1.25, 6.3, 7.74], [3.27, 5.42, 8.09], [0.81, 3.13, 8.72], [5.29, 2.62, 8.66], [4.55, 6.11, 8.81], [5.16, 0.14, 8.99], [2.8, 0.94, 9.11], [4.35, 7.7, 9.22], [3.1, 3.39, 9.5], [4.91, 5.21, 10.11], [1.33, 5.25, 10.15], [-0.47, 3.4, 10.87], [0.95, 7.77, 11.01], [6.35, 1.0, 11.03], [1.57, 0.08, 11.05], [1.12, 6.2, 11.43], [1.72, 2.57, 11.48], [4.19, 3.19, 11.75], [-0.13, 5.59, 12.29], [2.35, 6.22, 12.54], [2.91, 2.63, 12.59], [2.44, 8.69, 12.94], [-2.3, 7.8, 12.95], [3.11, 1.05, 13.0], [4.55, 5.37, 13.16], [2.68, 3.58, 13.86], [-0.83, 3.58, 13.9], [1.04, 5.37, 14.6], [6.62, 1.05, 14.76], [1.2, 7.8, 14.81], [-1.06, 8.69, 14.82], [-0.59, 2.63, 15.17], [-1.16, 6.22, 15.23], [3.38, 5.59, 15.48], [0.67, 3.2, 16.04], [5.21, 2.58, 16.29], [4.64, 6.17, 16.34], [5.11, 0.1, 16.69], [2.85, 0.99, 16.7], [-2.57, 7.74, 16.75], [3.01, 3.42, 16.91], [4.88, 5.21, 17.61], [1.37, 5.21, 17.65], [-0.5, 3.42, 18.35], [0.94, 7.74, 18.51], [6.35, 0.99, 18.56], [1.61, 0.1, 18.57], [1.13, 6.17, 18.92], [1.7, 2.58, 18.98], [4.18, 3.2, 19.23], [-0.15, 5.62, 19.75], [2.34, 6.23, 20.02], [2.92, 2.59, 20.08], [2.49, 8.73, 20.52], [-2.26, 7.79, 20.49], [3.11, 1.03, 20.51], [4.53, 5.39, 20.58], [2.7, 3.57, 21.34], [-0.75, 3.49, 21.19], [0.96, 5.34, 21.98], [-0.11, 1.04, 22.21], [1.24, 7.86, 22.43], [-1.03, 8.6, 22.49], [-0.53, 2.6, 22.53], [-1.22, 6.13, 22.66], [3.24, 5.7, 22.77], [0.65, 3.35, 23.38], [5.07, 2.29, 23.29], [4.53, 6.1, 23.73], [2.37, 8.78, 24.29], [3.01, 0.75, 24.79], [4.42, 7.65, 24.19], [3.11, 3.35, 23.94], [4.55, 4.93, 24.81], [0.41, 4.6, 44.5], [0.61, 3.06, 44.16], [-0.41, 1.86, 44.69], [5.41, 1.74, 44.4], [2.79, 5.95, 44.17], [1.29, 5.57, 43.48], [1.91, 2.61, 43.18], [1.6, 5.0, 41.85], [2.41, 3.52, 41.79], [4.09, 3.69, 41.84], [5.06, 4.18, 41.32], [-0.96, 4.63, 40.82], [0.55, 5.36, 40.54], [1.9, 2.64, 40.4], [1.15, 4.85, 39.03], [1.35, 3.18, 38.88], [-0.18, 2.62, 38.52], [5.88, 1.95, 38.29], [3.47, 5.63, 38.04], [1.81, 5.73, 37.73], [2.43, 2.79, 37.62], [1.68, 4.99, 36.18], [2.54, 3.53, 36.06], [4.2, 3.44, 35.75], [5.15, 4.14, 35.51], [-0.91, 4.81, 35.27], [0.61, 5.38, 34.91], [1.87, 2.65, 34.77], [1.15, 4.85, 33.39], [1.35, 3.18, 33.24], [-0.18, 2.62, 32.87], [5.88, 1.95, 32.65], [3.47, 5.63, 32.4], [1.81, 5.73, 32.09], [2.43, 2.79, 31.98], [1.64, 4.95, 30.57], [2.48, 3.48, 30.4], [4.12, 3.55, 29.99], [5.09, 4.23, 29.8], [-0.94, 4.87, 29.58], [0.6, 5.43, 29.32], [1.76, 2.55, 29.14], [1.31, 4.9, 27.85], [1.35, 3.21, 27.58], [-0.27, 2.73, 27.34], [5.8, 2.27, 26.77], [3.96, 5.71, 27.48], [2.38, 6.0, 27.16], [2.34, 2.88, 26.3], [1.89, 0.2, 44.5], [-0.87, 7.45, 44.16], [-1.9, 6.25, 44.69], [3.93, 6.14, 44.4], [4.27, 1.55, 44.17], [2.77, 1.17, 43.48], [0.43, 7.01, 43.18], [3.08, 0.6, 41.85], [0.93, 7.92, 41.79], [2.61, 8.08, 41.84], [3.58, 8.58, 41.32], [0.52, 0.23, 40.82], [2.03, 0.96, 40.54], [0.42, 7.04, 40.4], [2.63, 0.45, 39.03], [-0.14, 7.58, 38.88], [-1.66, 7.01, 38.52], [4.4, 6.34, 38.29], [4.95, 1.23, 38.04], [3.29, 1.34, 37.73], [0.95, 7.19, 37.62], [3.17, 0.59, 36.18], [1.06, 7.93, 36.06], [2.72, 7.84, 35.75], [3.67, 8.54, 35.51], [0.57, 0.41, 35.27], [2.09, 0.98, 34.91], [0.39, 7.05, 34.77], [2.63, 0.45, 33.39], [-0.14, 7.58, 33.24], [-1.66, 7.01, 32.87], [4.4, 6.34, 32.65], [4.95, 1.23, 32.4], [3.29, 1.34, 32.09], [0.95, 7.19, 31.98], [3.14, 0.6, 30.53], [1.15, 8.0, 30.47], [2.82, 8.18, 30.31], [3.82, 8.48, 29.72], [-2.17, 8.69, 29.12], [2.16, 0.9, 29.14], [0.62, 7.11, 29.11], [2.95, 0.48, 27.65], [0.39, 7.64, 27.48], [-0.97, 6.76, 26.87], [-2.01, 6.29, 27.17], [4.9, 1.74, 26.14], [3.17, 1.45, 26.27], [1.75, 7.34, 26.48]], "relaxed_positions_A": [[-0.28, 3.74, 6.51], [0.92, 5.48, 7.56], [-0.18, 1.08, 7.3], [1.03, 7.81, 7.31], [-1.1, 8.63, 7.35], [-0.38, 2.65, 7.66], [-1.25, 6.3, 7.74], [3.27, 5.42, 8.09], [0.81, 3.13, 8.72], [5.29, 2.62, 8.66], [4.55, 6.11, 8.81], [5.16, 0.14, 8.99], [2.8, 0.94, 9.11], [4.35, 7.7, 9.22], [3.1, 3.39, 9.5], [4.91, 5.21, 10.11], [1.33, 5.25, 10.15], [-0.47, 3.4, 10.87], [0.95, 7.77, 11.01], [6.35, 1.0, 11.03], [1.57, 0.08, 11.05], [1.12, 6.2, 11.43], [1.72, 2.57, 11.48], [4.19, 3.19, 11.75], [-0.13, 5.59, 12.29], [2.35, 6.22, 12.54], [2.91, 2.63, 12.59], [2.44, 8.69, 12.94], [-2.3, 7.8, 12.95], [3.11, 1.05, 13.0], [4.55, 5.37, 13.16], [2.68, 3.58, 13.86], [-0.83, 3.58, 13.9], [1.04, 5.37, 14.6], [6.62, 1.05, 14.76], [1.2, 7.8, 14.81], [-1.06, 8.69, 14.82], [-0.59, 2.63, 15.17], [-1.16, 6.22, 15.23], [3.38, 5.59, 15.48], [0.67, 3.2, 16.04], [5.21, 2.58, 16.29], [4.64, 6.17, 16.34], [5.11, 0.1, 16.69], [2.85, 0.99, 16.7], [-2.57, 7.74, 16.75], [3.01, 3.42, 16.91], [4.88, 5.21, 17.61], [1.37, 5.21, 17.65], [-0.5, 3.42, 18.35], [0.94, 7.74, 18.51], [6.35, 0.99, 18.56], [1.61, 0.1, 18.57], [1.13, 6.17, 18.92], [1.7, 2.58, 18.98], [4.18, 3.2, 19.23], [-0.15, 5.62, 19.76], [2.34, 6.24, 20.03], [2.92, 2.59, 20.08], [2.48, 8.73, 20.5], [-2.26, 7.79, 20.5], [3.11, 1.03, 20.53], [4.52, 5.38, 20.59], [2.7, 3.57, 21.35], [-0.75, 3.49, 21.18], [0.95, 5.34, 21.97], [-0.14, 1.03, 22.23], [1.22, 7.86, 22.44], [-1.05, 8.58, 22.49], [-0.54, 2.61, 22.53], [-1.24, 6.1, 22.73], [3.22, 5.7, 22.79], [0.65, 3.35, 23.37], [5.06, 2.33, 23.31], [4.48, 6.11, 23.77], [2.36, 8.8, 24.26], [2.99, 0.75, 24.78], [4.4, 7.67, 24.2], [3.09, 3.36, 23.94], [4.39, 5.0, 24.9], [0.44, 4.59, 44.5], [0.64, 3.04, 44.17], [-0.39, 1.84, 44.7], [5.44, 1.72, 44.41], [2.81, 5.93, 44.18], [1.31, 5.55, 43.49], [1.93, 2.6, 43.18], [1.62, 4.98, 41.86], [2.43, 3.5, 41.79], [4.12, 3.67, 41.85], [5.09, 4.17, 41.33], [-0.93, 4.62, 40.83], [0.58, 5.34, 40.55], [1.92, 2.63, 40.41], [1.17, 4.83, 39.04], [1.37, 3.17, 38.89], [-0.15, 2.6, 38.52], [5.91, 1.93, 38.3], [3.49, 5.61, 38.05], [1.83, 5.72, 37.74], [2.45, 2.78, 37.63], [1.71, 4.97, 36.18], [2.57, 3.52, 36.07], [4.23, 3.43, 35.76], [5.17, 4.13, 35.52], [-0.89, 4.79, 35.28], [0.63, 5.37, 34.92], [1.9, 2.63, 34.78], [1.17, 4.83, 33.39], [1.37, 3.17, 33.25], [-0.15, 2.6, 32.88], [5.91, 1.93, 32.66], [3.49, 5.61, 32.41], [1.83, 5.72, 32.09], [2.45, 2.78, 31.98], [1.67, 4.94, 30.58], [2.51, 3.46, 30.4], [4.16, 3.54, 30.03], [5.13, 4.21, 29.82], [-0.9, 4.86, 29.59], [0.64, 5.42, 29.32], [1.8, 2.53, 29.14], [1.35, 4.88, 27.85], [1.35, 3.2, 27.59], [-0.28, 2.72, 27.39], [5.8, 2.26, 26.79], [3.98, 5.76, 27.58], [2.42, 5.96, 27.12], [2.31, 2.86, 26.29], [1.92, 0.19, 44.5], [-0.84, 7.44, 44.17], [-1.87, 6.24, 44.7], [3.96, 6.12, 44.41], [4.29, 1.54, 44.18], [2.79, 1.15, 43.49], [0.45, 6.99, 43.18], [3.1, 0.59, 41.86], [0.95, 7.9, 41.79], [2.64, 8.07, 41.85], [3.61, 8.56, 41.33], [0.55, 0.22, 40.83], [2.06, 0.94, 40.55], [0.44, 7.02, 40.41], [2.65, 0.44, 39.04], [-0.11, 7.56, 38.89], [-1.63, 7.0, 38.52], [4.43, 6.33, 38.3], [4.97, 1.22, 38.05], [3.31, 1.32, 37.74], [0.97, 7.18, 37.63], [3.19, 0.58, 36.18], [1.09, 7.92, 36.07], [2.75, 7.82, 35.76], [3.69, 8.52, 35.52], [0.59, 0.39, 35.28], [2.11, 0.97, 34.92], [0.41, 7.03, 34.78], [2.65, 0.44, 33.39], [-0.11, 7.56, 33.25], [-1.63, 7.0, 32.88], [4.43, 6.33, 32.66], [4.97, 1.22, 32.41], [3.31, 1.32, 32.09], [0.97, 7.18, 31.98], [3.18, 0.58, 30.54], [1.19, 7.99, 30.47], [2.86, 8.16, 30.34], [3.86, 8.45, 29.75], [-2.13, 8.66, 29.15], [2.2, 0.88, 29.14], [0.66, 7.1, 29.11], [2.97, 0.46, 27.65], [0.42, 7.62, 27.46], [-0.93, 6.72, 26.87], [-1.98, 6.28, 27.21], [4.89, 1.75, 26.16], [3.16, 1.44, 26.26], [1.76, 7.31, 26.45]], "largest_force_eV_per_A": 0.028}, "notes_on_the_results": {"warnings": ["In the joined cell, through much of the slab of Si₂CN₄, some distances between neighbours have changed by about 0.3 Å beyond any strain, so it may no longer have the structure that is named."]}, "run_times": ["structure search with the learned potential PET-MAD and D3 (178 atoms): 632 s on 16 vCPUs (AMD EPYC).", "r²SCAN+rVV10 potentials and edges of a bulk crystal in our DFT code, 2 runs (14 to 32 atoms): 5 to 19 s each on 16 vCPUs (AMD EPYC, Intel Xeon).", "HSE06 band edges of a bulk crystal in our DFT code (32 atoms): 12 s on 60 vCPUs (AMD EPYC).", "HSE06 band edges of a bulk crystal in our DFT code (14 atoms): 16 s on 16 vCPUs (AMD EPYC).", "r²SCAN+rVV10 relaxation of a slab in our DFT code, 3 runs (80 to 178 atoms): 63 to 586 s each on 16 vCPUs (AMD EPYC, Intel Xeon).", "r²SCAN+rVV10 single point of a slab in our DFT code, 3 runs (80 to 178 atoms): 70 to 219 s each on 16 vCPUs (AMD EPYC, Intel Xeon)."]}